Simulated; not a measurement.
{"formula": "FrRaP", "space_group": "Pnma", "property": "orbital make-up of the electronic states", "method": {"name": "r²SCAN+rVV10, with Löwdin's projections of the states", "program": "our DFT code", "known_error": "In our tests on 61 crystals, our DFT code and VASP agreed within 0.05 eV on a centre and 1 point on a share nine times in ten, but another choice of orbitals often changes a share by 10 to 60% of itself, and typically moves a centre by 0.1 eV, or by 0.3 for an early metal's d and 0.7 for a metal's p."}, "notes": ["Our DFT code projects the states on free atoms' orbitals, made orthogonal by Löwdin's method, and our own script averages over energy, so counts and shares are approximate.", "A shell's centre is the mean energy of the middle 80% of its filled states, over all its element's atoms, and its marks are the means around their 10% and 90% points. Its count includes its share of the bonds, so a formally empty shell has one too.", "Energies are from the valence-band top, and states are counted down to −17 eV. A shell may have gaps between its marks, so its centre is a mean and needn't be a level. Weight in a distant band can pull a mark far out, and the centre too.", "The shares of the highest filled and the lowest empty state are means over any states that are degenerate with them. Those within 0.3 eV can differ, since a flatter band nearby can outweigh that state.", "The empty d shell of Ra is projected on for the shares, and not for the counts.", "The d shell of Ra is wide enough to take in part of the neighbours' states, so its weight in the filled states can be too high.", "The values leave out spin–orbit coupling.", "The remaining notes are on the crystal's structure and ground state.", "Nearly all the compounds of Fr and Ra from which the hull is built are copies of like elements' compounds, so a missing competing phase is likelier than usual."], "caution": "Some of these results are doubtful; see the notes after them.", "values": {"filled_shells": {"P 3p": {"electrons_per_atom": 4.9, "centre_eV": -0.68, "lower_mark_eV": -1.5, "upper_mark_eV": -0.3}}, "shares_within_0.3_eV_of_the_valence_band_top_percent": {"P 3p": 78, "Ra 6d": 12, "the rest": 11}, "shares_within_0.3_eV_of_the_conduction_band_bottom_percent": {"Ra 6d": 6, "P 3p": 5, "the rest": 89}, "shares_of_the_highest_filled_state_percent": {"P 3p": 86, "Ra 6d": 8, "the rest": 6}, "shares_of_the_lowest_empty_state_percent": {"Ra 6d": 3, "the rest": 97}}, "structure": {"cell": {"a": 9.344, "b": 5.55, "c": 9.523}, "sites": [["Fr", "4c", 0.0205, 0.25, 0.1646], ["Ra", "4c", 0.1535, 0.25, 0.5828], ["P", "4c", 0.3027, 0.25, 0.8957]], "relaxed_in": "r²SCAN+rVV10", "starting_structure": "a guess, made by putting other elements into another crystal's structure, with its cell estimated from like compounds, by learned potentials and a fit to DFT's volumes"}, "ground_state": {"method": "r²SCAN+rVV10", "program": "our DFT code", "energy_above_hull_meV_per_atom": 0, "magnetic_order": "none"}, "notes_on_the_results": {"notes": ["The rest of the states lies in shells that aren't named, such as most elements' outer s, or in no orbital, as between the atoms. At the conduction-band bottom it is so large that the named shells are a poor description. Most metals' empty p shells aren't projected on, so their neighbours' counts and shares take in part of that weight.", "The remaining notes are on the crystal's structure and ground state.", "At its size, the gap in r²SCAN+rVV10 is typically 20 to 40% too narrow, by our tests, and can be under half the real one."]}, "run_times": {"this_property": ["Our DFT code, r²SCAN+rVV10 single point with density of states, 2 runs (12 atoms, 54 k-points, 360-point k-mesh for the density of states): 74 to 77 s each on 16 vCPUs (Intel Xeon).", "Of these, the runs added for the analysis of the shells (methods run: r²SCAN+rVV10) used 20 vCPU-minutes.", "Of these, the runs added for the analysis of the band edges (methods run: r²SCAN+rVV10) used 21 vCPU-minutes.", "A calculation may also rest on runs that weren't added for it."]}}